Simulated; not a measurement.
{"property": "ideal shear strength", "host": "La2O3", "host_structure": "A-type", "load": "shear on (1 0 -1 1) along [-1 2 -1 0]", "series": ["Ideal strengths of A-type La2O3", "The ideal strength of A-type crystals in shear on (1 0 -1 1) along [-1 2 -1 0]"], "definition": "The crystal's (1 0 -1 1) planes, whose normal is z, are sheared evenly towards [-1 2 -1 0], which is x, with its atoms and the other five stresses relaxed. The ideal strength is the first peak of the true stress against the engineering strain, along a path that keeps the cell's periodicity and the symmetry that the load leaves. It is an upper bound for a crystal with no defects, and real ones usually fail far below it.", "method": "r²SCAN, PBEsol and RPBE each relaxed the crystal and followed its own path, in VASP 6.6.1 (a patched build), in a cell of 5 atoms with 288 k-points and Gaussian smearing of 0.07 eV. All values are from plane waves to 600 eV and the PAW datasets La_GW and O_GW_new. Stresses were corrected for the basis's Pulay stress. An optimiser of ours relaxed whatever the load's symmetry leaves free, until what was left should change the stress by about 1% or 0.02 GPa, though a point, even the peak, can be some 6% high where the crystal is about to give way. The highest point was then nudged, within that symmetry, and relaxed again more tightly. A fall of under 2% or 0.03 GPa isn't counted as a peak. The peak is the highest calculated point, so its strain can be off by half a step, and its stress can be about 2% low. HSE06 is a single point at r²SCAN's peak, on 64 k-points. Its stress is the slope of its energy along that path, with r²SCAN's change to the finer mesh added, so it only estimates its own peak. The runs had no spin. r²SCAN's path was tested near its highest stress, and further back if it was unstable there. The test took the phonons by finite displacements (Phonopy), at the 4 wavevectors of a supercell of 20 atoms with 20 k-points, and long waves in every direction from the elastic constants under that stress. It misses instabilities at other wavevectors, and any that has healed by that strain. Wavevectors are in the conventional cell's reciprocal vectors. Gaps are those on the k-mesh. There is no spin–orbit coupling, zero-point motion or temperature.", "known_errors": "On the cases calculated so far, the main method missed its check against published measurements, most of them taken from abstracts or at second hand: a crystal's lowest limit in shear differed from the stress at an indenter's first pop-in by 38% (1.9 GPa) at the median of 22 crystals, and was the higher in 12, and the order was right in 83% of the pairs whose measurements differ by over 30%. In a sample of cases, a finer k-mesh with less smearing moved most peaks by under 1%, but several metals' by up to 7%. Where a curve pauses, the mesh can also decide whether that pause counts as the first peak, and so change the value severalfold. Single points in a second code, our DFT code, on the same structures gave most peak stresses within 2%, and all over 1 GPa within 6%. Where PBEsol's peak was estimated in the same way as HSE06's, as a test, it missed that functional's own by 1% at the median, but by over 10% in a few cases.", "peak_stress_GPa": {"r2SCAN": 4.66, "PBEsol": 4.6, "RPBE": 3.87, "HSE06": 4.44}, "agreement": "The methods span 0.79 GPa, or 18% of their mean size.", "strain_at_the_peak_percent": {"r2SCAN": 28.0, "PBEsol": 28.0, "RPBE": 37.0}, "how_the_path_ends": {"r2SCAN, PBEsol and RPBE": "The stress passes through a smooth peak."}, "earlier_instability": "In r²SCAN no tested phonon or long wave is clearly unstable at a strain of 24.5%, where the stress is 97% of its highest.", "peak_stress_over_modulus_under_this_load_r2SCAN": 0.236, "unstrained_crystal": {"space_group": "P-3m1 (164)", "conventional_cell_to_which_the_indices_refer": {"r2SCAN": {"a_ang": 3.933, "c_ang": 6.125, "gamma": 120.0}, "PBEsol": {"a_ang": 3.904, "c_ang": 6.038, "gamma": 120.0}, "RPBE": {"a_ang": 3.962, "c_ang": 6.287, "gamma": 120.0}}, "modulus_under_this_load_from_the_elastic_constants_r2SCAN_GPa": 19.7, "the_same_from_a_parabola_through_the_path's_first_three_points_r2SCAN_GPa": 19.4, "structure_r2SCAN": {"cell_ang": [[-1.967, -1.655, 2.977], [3.933, 0.0, 0.0], [0.0, 5.353, 2.977]], "atoms_ang": ["La 1.967 0.766 1.725", "La 0.000 2.931 4.228", "O 0.000 0.000 0.000", "O 1.967 2.906 2.915", "O 0.000 0.791 3.038"]}}, "path_r2SCAN": {"columns": ["strain_percent", "stress_GPa", "energy_meV_per_atom", "volume_change_percent", "strain_along_z_percent", "the_La–O_bond_that_stretches_most_ang", "gap_eV"], "rows": ["0.0 | 0.0 | 0.0 | 0.0 | 0.0 | 2.726 | 4.22", "1.4 | 0.28 | 0.2 | 0.0 | 0.0 | 2.756 | 4.21", "3.5 | 0.71 | 1.3 | 0.1 | 0.0 | 2.801 | 4.18", "7.0 | 1.44 | 5.1 | 0.5 | 0.1 | 2.884 | 4.11", "10.5 | 2.2 | 11.6 | 1.0 | 0.2 | 2.975 | 4.04", "14.0 | 2.95 | 20.8 | 1.8 | 0.3 | 3.073 | 3.98", "17.5 | 3.6 | 32.5 | 2.7 | 0.5 | 3.18 | 3.94", "21.0 | 4.12 | 46.4 | 3.7 | 0.8 | 3.292 | 3.91", "24.5 | 4.5 | 62.1 | 4.6 | 1.3 | 3.409 | 3.91", "28.0 | 4.66 | 78.9 | 5.4 | 1.9 | 3.527 | 3.93", "31.5 | 4.63 | 96.3 | 6.1 | 2.6 | 3.648 | 3.94", "35.0 | 4.39 | 113.9 | 6.4 | 3.5 | 3.76 | 3.96"]}, "tests_of_stability_r2SCAN": {"columns": ["strain_percent", "lowest_phonon", "stiffness_of_the_softest_long_wave_GPa"], "rows": ["24.5 | 1.20 THz at q = (0, 0.5, 0.5) | 5.4"]}, "path_PBEsol_strain_percent_and_stress_GPa": "0.0 0.0; 1.4 0.32; 3.5 0.78; 7.0 1.57; 10.5 2.37; 14.0 3.14; 17.5 3.77; 21.0 4.24; 24.5 4.52; 28.0 4.6; 31.5 4.51; 35.0 4.23", "path_RPBE_strain_percent_and_stress_GPa": "0.0 0.0; 1.4 0.13; 3.5 0.31; 7.0 0.65; 10.5 1.1; 14.0 1.59; 17.5 2.08; 21.0 2.56; 24.5 2.99; 28.0 3.37; 31.5 3.67; 35.0 3.84; 37.0 3.87; 38.5 3.86; 40.2 3.79; 42.0 3.66", "at_the_highest_stress_r2SCAN": {"space_group": "P-1 (2)", "stresses_xx_yy_zz_yz_xz_xy_GPa_tension_positive": [0.01, -0.01, -0.02, 0.01, 4.66, 0.0], "bonds_in_the_cell_with_their_lengths_unstrained_and_here_ang": ["2 La–O: 2.73 to 3.53", "2 La–O: 2.36 to 2.43", "2 La–O: 2.36 to 2.41", "2 La–O: 2.36 to 2.37", "2 La–O: 2.45 to 2.45", "2 La–O: 2.73 to 2.67", "2 La–O: 2.73 to 2.41"], "structure": {"cell_ang": [[-1.227, -1.462, 3.033], [4.012, 0.0, 0.0], [1.01, 5.647, 3.033]], "atoms_ang": ["La 2.831 0.946 1.879", "La 0.963 3.239 4.187", "O 0.000 0.000 0.000", "O 2.945 3.173 2.885", "O 0.850 1.013 3.182"]}}, "gaps_there_on_HSE06's_mesh_eV": {"HSE06": 5.0, "r2SCAN": 3.94}, "run_times": ["r²SCAN relaxation of the crystal, in VASP (5 atoms): 415 s on 16 vCPUs (AMD EPYC).", "r²SCAN relaxations along the path, in VASP, 2 runs (5 atoms): 694 to 1,307 s each on 16 vCPUs (AMD EPYC).", "HSE06 single point at the peak, in VASP (5 atoms): 2,032 s on 32 vCPUs (AMD EPYC).", "r²SCAN single point at the peak, in VASP (5 atoms): 61 s on 16 vCPUs (AMD EPYC).", "r²SCAN phonons and stiffness of the unstrained crystal, in VASP (20 atoms): 1,682 s on 32 vCPUs (AMD EPYC).", "r²SCAN phonons and stiffness of the strained crystal, in VASP (20 atoms): 3,121 s on 32 vCPUs (AMD EPYC).", "PBEsol relaxation of the crystal, in VASP (5 atoms): 121 s on 16 vCPUs (AMD EPYC).", "PBEsol relaxations along the path, in VASP (5 atoms): 874 s on 16 vCPUs (AMD EPYC).", "RPBE relaxation of the crystal, in VASP (5 atoms): 130 s on 16 vCPUs (AMD EPYC).", "RPBE relaxations along the path, in VASP (5 atoms): 960 s on 16 vCPUs (AMD EPYC)."]}